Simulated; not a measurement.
{"property": "local vibrational modes of a defect", "host": "wurtzite AlN", "formula": "AlN", "defect": "Mg on a site of Al paired with Si on a site of Al", "symbol": "Mg_Al–Si_Al", "charge": "0", "space_group_of_the_host": "P6_3mc", "series": ["Local modes of Si on a site of Al paired with another defect, in wurtzite AlN", "Local modes of Mg_Al–Si_Al in wurtzite AlN, by charge", "Local modes of Mg_Al–Si_Al(0) across hosts"], "method": "Every value is calculated by DFT, and not measured, in the plane-wave PAW program VASP 6.6.1, and is in the meta-GGA r²SCAN unless it's under another method's name. The cell has 72 sites, on the lattice of r²SCAN in our DFT code, with one mean-value k-point, a cutoff of 500 eV and the PAW files Al, Mg, N_GW_new and Si. Each run began with a rough one in PBEsol. The form and spin that it starts from were the lowest at this charge in HSE06, in a search of many sites, shapes and spins in our DFT code, on an earlier build, in which this charge is stable for some Fermi levels. That leaves out states whose carrier spreads into the host's bands. Such a search misses a lower form in about 4% of cases. r²SCAN relaxed that start, and moved the light atom (Si#1) by ±0.02 Å along three axes. The other force constants began as the perfect supercell's in r²SCAN, with guessed springs for new bonds. Those that a local mode needs were then calculated, by further moves along it, until at least 95% of it lay along calculated moves. That analysis is by our own code. To compare methods, the screened hybrid HSE06 and the GGAs PBEsol and RPBE were each set to relax the defect in that cell, and to move one light atom there along its stiffest axis. All keep that one lattice. Each method's own would change its values. There is no dispersion term, spin–orbit coupling, temperature or zero-point expansion of the lattice.", "lab_check": "For modes of heavier atoms, r²SCAN passed a check against 45 measured lines in semiconductors, with none in an oxide. It found no mode for one. Its harmonic values of the rest were 2.0% off on average and 9% at worst, and its changes between defects in one host were 8% off, with the right sign in 269 of the 270 that were over 3%. HSE06 was about 2% off, and PBEsol and RPBE 3 to 4% too low. Over both H and heavier atoms, 45 isotope shifts were 4.6% off. Most of the measured lines were read in abstracts, reviews and tables, and no mode in a gap of the host's bands was among them.", "known_error": "In 95 defects in oxides, nitrides and other crystals with wide gaps, a cell of about twice this size changed local modes by 0.5% on average and 2.6% at most, but for one that relaxed otherwise. A 2×2×2 k-mesh changed those of about 120 defects by 0.2% on average and 3% at most. Harder PAW files at 950 eV changed 115 defects' modes by 0.5% on average and 7% at most. Moving every atom changed three defects' by at most 0.2%. A mode near a band's edge can count as local in one cell and not in another, and one can be missed if it's weakly localised, above all in a gap, or if it lies mostly on a displaced neighbour. Under 1,000 cm⁻¹ HSE06's values, which come from its forces, are now and then rough. ", "definitions": "A local mode here lies outside the perfect crystal's phonon bands (over 1% above their top, or in a gap and 2.5% clear of them), and has at least 30% of its kinetic energy on the light atoms and their neighbours. The defect's other atoms may have modes of their own, which are given apart, and only where they were calculated and lie over 2% above the bands. The point group is that of the atoms within about 3 Å of the defect, to 0.05 Å. Modes that it makes degenerate are given as one, at their mean, since the cell's shape and its k-points can split them, and can lower the point group too. Wavenumbers are harmonic unless they're called anharmonic, and are for each element's commonest isotope. Whether a mode shows in infrared absorption or Raman scattering isn't calculated. A light atom's force constants and own wavenumbers are with every other atom held, along its three principal axes, and aren't lines of a spectrum. Its quartiles are those of the wavenumbers among which its kinetic energy along that axis is shared once all atoms move. Inside the host's bands these are rough, since they rest mostly on the perfect crystal's force constants, and are no sharp lines. A small v is a vacancy.", "structure_in_r²SCAN": {"shape": "One Mg lies on a 4-fold site of Al, with 4 N at 2.01 to 2.07 Å. One Si lies on a 4-fold site of Al, with 4 N at 1.73 to 1.79 Å. Those two atoms are 3.12 Å apart.", "point_group": "C1", "atoms_Å": {"Si#1": "0.000 0.000 0.000", "N#2": "-1.362 -0.887 -0.598", "N#3": "1.479 -0.827 -0.556", "N#4": "-0.013 1.698 -0.559", "N#5": "-0.006 0.015 1.792", "Mg#6": "-3.122 0.029 -0.014"}, "largest_force_left_eV/Å": 0.006}, "electrons_in_r²SCAN": {"net_spin_μB": 0, "least_gap_within_one_spin_at_the_k_point_eV": 5.67, "energies_of_other_net_spins_above_it_unrelaxed_eV": {"2 μB": 5.76}}, "top_of_the_host's_phonon_bands_in_r²SCAN": "898 cm⁻¹, from the force constants of a perfect cell of 160 sites. Those lack the long-range field of the longest longitudinal optical waves, which may lie higher, or in a gap. Without that field a gap among the optical bands can also close, and a mode in it then isn't listed.", "local_modes": "In r²SCAN none was found about Si#1, whose motion is shared among the host's own modes, or only weakly localised.", "light_atoms_in_r²SCAN": [{"atom": "Si#1", "neighbours_Å": {"N#2": 1.731, "N#3": 1.784, "N#4": 1.787, "N#5": 1.792}, "principal_axes": [{"axis": "-0.77 -0.56 -0.30", "force_constant_eV/Å²": 35.6, "own_wavenumber_cm⁻¹": 588, "quartiles_cm⁻¹": [350, 500, 760]}, {"axis": "-0.58 0.81 -0.03", "force_constant_eV/Å²": 30.2, "own_wavenumber_cm⁻¹": 541, "quartiles_cm⁻¹": [340, 470, 710]}, {"axis": "-0.26 -0.15 0.95", "force_constant_eV/Å²": 28.7, "own_wavenumber_cm⁻¹": 528, "quartiles_cm⁻¹": [290, 450, 690]}]}], "own_wavenumber_of_Si#1_along_its_stiffest_axis": {"by_method_cm⁻¹": {"r²SCAN": 588, "HSE06": 593, "PBEsol": 580, "RPBE": 581}, "methods'_range_as_%_of_their_mean": 2.3}, "bonds_by_method_Å": {"mean from Si#1 to N#2, N#3, N#4 and N#5": {"r²SCAN": 1.774, "HSE06": 1.771, "PBEsol": 1.775, "RPBE": 1.776}}, "host_crystal": {"primitive_cell_Å": ["3.1071 0.0000 0.0000", "-1.5536 2.6908 0.0000", "0.0000 0.0000 4.9789"], "supercell_matrices": {"72 sites": [[-3, -1, -1], [3, 1, -1], [0, -3, 1]]}}, "run_times": ["r²SCAN relaxation, force constants and local modes, in VASP, in the small cell (72 atoms): 1,029 s on 16 vCPUs (AMD EPYC).", "HSE06 relaxation and displacements, in VASP, in the small cell (72 atoms): 355 s on 16 vCPUs (Intel Xeon).", "PBEsol relaxation and displacements, in VASP, in the small cell (72 atoms): 130 s on 16 vCPUs (Intel Xeon).", "RPBE relaxation and displacements, in VASP, in the small cell (72 atoms): 181 s on 16 vCPUs (Intel Xeon).", "r²SCAN single point at another spin, in VASP, in the small cell (72 atoms): 152 s on 16 vCPUs (AMD EPYC)."]}